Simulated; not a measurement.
{"series": "Single impacts of Ar at 50 eV on hydroxylated monoclinic HfO₂(-111), with 2.3 terminal OH, 2.3 bridging OH and 2.3 H₂O per nm², along the normal", "what_changes": "the aim", "about": "These values are gathered from the members' own records, and the series may have further members that aren't given here. A pair of members is compared in the methods that have both. The methods disagree on it if two put it in opposite orders, each by more than any stated margin, and it's otherwise too close to tell if one is within that margin. Signs are counted likewise. A percentage is null where the mean size is within the margin. Agreement between methods doesn't show that they're right.", "quantities": [{"quantity": "the share of its energy that the projectile takes away, in %", "methods_and_checks": ["Each value is from one trajectory of a neutral atom into a slab at rest, by Born–Oppenheimer dynamics in VASP in the functional that is named. It hasn't been checked against measurements. The periodic cells are small, which can change what leaves and the damage. Such cells were tested against much larger ones with Ar, on a learned potential. Where either cell lost an atom off its top, both lost as many in about 70%. The counts of broken bonds differed by 28% of their mean. Bonds are judged by distance."], "members": [{"member": "a point 0.1 Å from the highest Hf atom", "note": "In r²SCAN: The Ar is reflected, and keeps 21.24 eV (42.5% of its energy). Nothing else leaves within 420 fs. Once relaxed, atoms of the slab that have moved by over 1 Å: 1 H (it began 0.1 Å above the host's top). The furthest move is 2.06 Å. Bonds between its remaining atoms that are broken: none. New ones: none. That is only a rearrangement, within 0.2 eV of the untouched slab's energy. Its own record lists a doubt.", "r²SCAN": 42.5}, {"member": "point 1 of an evenly scattered sequence", "note": "In r²SCAN: The Ar is reflected, and keeps 8.64 eV (17.3% of its energy). Nothing else leaves within 317 fs. Once relaxed, atoms of the slab that have moved by over 1 Å: 3 O and 6 H (the deepest began 1.0 Å beneath the host's top), of which 2 took a like atom's place (1 with no change of bonds, as when a group turns). The furthest move is 5.85 Å. Bonds between its remaining atoms that are broken: 3 Hf–O and 1 O–H. New ones: 3 Hf–O and 1 O–H (1.04 to 2.35 Å). Its own record lists a doubt.", "r²SCAN": 17.3}]}, {"quantity": "the projectile's greatest depth beneath the host's highest atom, in Å", "methods_and_checks": ["Each value is from one trajectory of a neutral atom into a slab at rest, by Born–Oppenheimer dynamics in VASP in the functional that is named. It hasn't been checked against measurements."], "members": [{"member": "a point 0.1 Å from the highest Hf atom", "note": "Its own record lists a doubt.", "r²SCAN": 0.79}, {"member": "point 1 of an evenly scattered sequence", "note": "Its own record lists a doubt.", "r²SCAN": 1.97}]}, {"quantity": "the greatest kinetic energy of any of the slab's atoms, in eV", "methods_and_checks": ["Each value is from one trajectory of a neutral atom into a slab at rest, by Born–Oppenheimer dynamics in VASP in the functional that is named. It hasn't been checked against measurements."], "members": [{"member": "a point 0.1 Å from the highest Hf atom", "note": "Its own record lists a doubt.", "r²SCAN": 24.59}, {"member": "point 1 of an evenly scattered sequence", "note": "Its own record lists a doubt.", "r²SCAN": 9.52}]}, {"quantity": "the potential energy at the step with the greatest force on the projectile, in eV", "methods_and_checks": ["Single points in VASP on structures from one r²SCAN trajectory for each member, counted from the slab at rest and the projectile far away. All the methods share those structures, and what an impact leaves is partly chance, so their agreement doesn't make a jump between members a trend. No such energy has been checked against a measurement."], "members": [{"member": "a point 0.1 Å from the highest Hf atom", "note": "Its own record lists a doubt.", "r²SCAN": 40.55, "r²SCAN+rVV10": 40.35, "PBEsol": 39.43, "RPBE": 41.41}, {"member": "point 1 of an evenly scattered sequence", "note": "Its own record lists a doubt.", "r²SCAN": 28.17, "r²SCAN+rVV10": 27.86, "PBEsol": 26.48, "RPBE": 29.19}], "agreement": {"margin": 0.2, "all methods": {"on_each_member's_sign": {"agree": 2, "disagree": 0}, "on_each_pair's_order": {"agree": 1, "disagree": 0}}, "r²SCAN+rVV10 against r²SCAN": {"on_each_member's_sign": {"agree": 2, "disagree": 0}, "on_each_pair's_order": {"agree": 1, "disagree": 0}, "mean_difference": -0.255, "mean_absolute_difference_as_percent_of_the_mean_size": 0.7, "mean_absolute_difference_in_changes_between_members_as_percent_of_their_mean_size": 0.9}, "PBEsol against r²SCAN": {"on_each_member's_sign": {"agree": 2, "disagree": 0}, "on_each_pair's_order": {"agree": 1, "disagree": 0}, "mean_difference": -1.4, "mean_absolute_difference_as_percent_of_the_mean_size": 4.1, "mean_absolute_difference_in_changes_between_members_as_percent_of_their_mean_size": 4.6}, "RPBE against r²SCAN": {"on_each_member's_sign": {"agree": 2, "disagree": 0}, "on_each_pair's_order": {"agree": 1, "disagree": 0}, "mean_difference": 0.94, "mean_absolute_difference_as_percent_of_the_mean_size": 2.7, "mean_absolute_difference_in_changes_between_members_as_percent_of_their_mean_size": 1.3}}}, {"quantity": "the lasting energy of the relaxed slab and of all that left it, in eV", "methods_and_checks": ["Single points in VASP on structures from one r²SCAN trajectory for each member, counted from the slab at rest and the projectile far away. All the methods share those structures, and what an impact leaves is partly chance, so their agreement doesn't make a jump between members a trend. No such energy has been checked against a measurement. The periodic cells are small, which can change what leaves and the damage. Such cells were tested against much larger ones with Ar, on a learned potential. Where either cell lost an atom off its top, both lost as many in about 70%. The counts of broken bonds differed by 28% of their mean. Bonds are judged by distance."], "members": [{"member": "a point 0.1 Å from the highest Hf atom", "note": "Its own record lists a doubt.", "r²SCAN": 0.09, "r²SCAN+rVV10": 0.09, "PBEsol": 0.08, "RPBE": 0.05}, {"member": "point 1 of an evenly scattered sequence", "note": "Its own record lists a doubt.", "r²SCAN": 1.06, "r²SCAN+rVV10": 1.11, "PBEsol": 1.0, "RPBE": 0.88}], "agreement": {"margin": 0.3, "all methods": {"on_each_member's_sign": {"agree": 1, "disagree": 0, "too_close_to_tell": 1}, "on_each_pair's_order": {"agree": 1, "disagree": 0}}, "r²SCAN+rVV10 against r²SCAN": {"on_each_member's_sign": {"agree": 1, "disagree": 0, "too_close_to_tell": 1}, "on_each_pair's_order": {"agree": 1, "disagree": 0}, "mean_difference": 0.025, "mean_absolute_difference_as_percent_of_the_mean_size": 4.3, "mean_absolute_difference_in_changes_between_members_as_percent_of_their_mean_size": 5.2}, "PBEsol against r²SCAN": {"on_each_member's_sign": {"agree": 1, "disagree": 0, "too_close_to_tell": 1}, "on_each_pair's_order": {"agree": 1, "disagree": 0}, "mean_difference": -0.035, "mean_absolute_difference_as_percent_of_the_mean_size": 6.1, "mean_absolute_difference_in_changes_between_members_as_percent_of_their_mean_size": 5.2}, "RPBE against r²SCAN": {"on_each_member's_sign": {"agree": 1, "disagree": 0, "too_close_to_tell": 1}, "on_each_pair's_order": {"agree": 1, "disagree": 0}, "mean_difference": -0.11, "mean_absolute_difference_as_percent_of_the_mean_size": 19.1, "mean_absolute_difference_in_changes_between_members_as_percent_of_their_mean_size": 14.4}}}]}